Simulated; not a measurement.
{"formula": "Fr2NaAlSb2", "space_group": "Ibam", "property": "Bader charges", "method": {"name": "r²SCAN+rVV10, with Bader's analysis of the density", "program": "our DFT code", "known_error": "In our tests on over 100 crystals, our DFT code's and VASP's mean charges of an element differed by 0.01 e in the median, and by about 0.3 e at most, in perchlorates, where our DFT code's match a calculation with all the electrons."}, "notes": ["A Bader charge is not an oxidation state: in a salt it's usually smaller, and in an alloy it also counts how the atoms share the space.", "Our own script averages the atoms' charges, and gives any maximum of the density on a bond between two like atoms of a non-metal or metalloid to those atoms.", "The values leave out spin–orbit coupling.", "The remaining notes are on the crystal's structure and ground state.", "Nearly all the compounds of Fr from which the hull is built are copies of like elements' compounds, so a missing competing phase is likelier than usual.", "The gap in r²SCAN+rVV10 is typically 20 to 30% too narrow, by our tests.", "With spin–orbit coupling a gap in r²SCAN+rVV10 is usually too narrow, so it needn't be nearer the real one than the gap without."], "values": {"mean_charges_e": {"Fr": 0.68, "Na": 0.79, "Al": 1.59, "Sb": -1.87}, "mean_basin_volumes_Å3": {"Fr": 46.6, "Na": 10.6, "Al": 11.6, "Sb": 54.7}}, "structure": {"cell": {"a": 7.324, "b": 17.28, "c": 7.105}, "sites": [["Fr", "8j", 0.2259, 0.1744, 0], ["Na", "4a", 0, 0, 0.25], ["Al", "4b", 0.5, 0, 0.25], ["Sb", "8j", 0.2039, 0.4143, 0]], "relaxed_in": "r²SCAN+rVV10", "starting_structure": "a guess, made by putting other elements into another crystal's structure, with its cell estimated from like compounds, by learned potentials and a fit to DFT's volumes"}, "ground_state": {"method": "r²SCAN+rVV10", "program": "our DFT code", "energy_above_hull_meV_per_atom": 0, "magnetic_order": "none"}, "run_times": {"this_property": ["Our DFT code, r²SCAN+rVV10 single point with Bader charges (12 atoms, 96 k-points): 33 s on 4 vCPUs (AMD EPYC)."]}}